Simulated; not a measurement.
{"material": "Pm-3m TiTc(100) on P4₂/mmc PtS(101)", "family": "metals on semiconductors and insulators", "design": {"substrate": "PtS", "film": "TiTc", "fit": 1}, "method": "One abrupt interface between two stoichiometric slabs in vacuum, at 0 K, with the film strained to the substrate. Indices are on the axes of each space group's standard setting. Each crystal was relaxed beforehand in r²SCAN+rVV10 in VASP. The learned potential PET-MAD ranked its faces and endings, and with D3 chose the arrangement, and but for magnetic metals and some other magnets set the film's thinning and inner displacements and each slab's far face, which DFT holds as they are. r²SCAN+rVV10 in our DFT code (PAW, 480 eV, dipole correction) relaxed up to 6 Å on each side of the interface, and the same atoms of each slab alone, for up to three pairs of endings. The values are those of the pair with the highest work of separation less the cost of its two cuts, which is the potential's less what the bare slabs gain in DFT. Band edges are those of the unstrained bulk crystals in HSE06, plus any spin–orbit shift from r²SCAN in VASP, lined up by the atoms' potentials in each slab's middle, and followed to the interface along any field there.", "check_against_measurements": {"summary": "The barriers were compared with published measurements on 249 pairs, whatever face was measured and with a pair's two barriers related by its measured gap, and were 0.45 eV off for electrons and 0.53 for holes (root mean square), with the largest misses on wide gaps. Their differences between two substrates under one metal beat predicting none, though for electrons only narrowly without the gaps of over 5 eV, but those between two metals on one substrate didn't: they were 0.44 eV off against 0.38, though 70% of those measured at 0.2 eV or more had the right sign. The works were compared with those of 62 pairs, mostly from liquid drops on ceramics or glass and then raised by 28% (the median by which the solid metals' calculated surface energies exceed their liquids' measured surface tensions), and were 0.76 J/m² too high on average, most of all on nitrides, SiC and diamond, and their differences were worse than predicting none (1.04 against 0.54 J/m²). The dipole is unchecked. Where two metals' barriers were calculated to differ by 0.65 eV or more, the measured difference was typically a third of that, so a ranking of metals is the calculation's, and may not hold in real contacts. The 25 electron barriers that were calculated at 0.6 eV or less, with 1.5 eV or more for holes, were 0.5 eV too low on average. About a fifth of the library was added after this comparison: most of its magnets, ordered alloys and semimetals, every crystal of over 24 atoms, and those with Pr, Nd or a noble gas. Eleven electron barriers with those metals, seven of them Cr's, were then 0.77 eV off, or 0.43 without Cr on BN, which was 2.2 eV too low. Three more were stopped unfinished.", "properties": {"electron barrier": {"bar": "missed, with an error in a change of substrate of 0.63 eV, against a bar of 0.40 and 1.31 for predicting no change", "least_change_taken_as_resolved": "0.65 eV"}, "hole barrier": {"bar": "missed, with an error in a change of substrate of 0.80 eV, against a bar of 0.40 and 1.71 for predicting no change", "least_change_taken_as_resolved": "0.8 eV"}}, "failed": {"a barrier's change between two metals on one substrate": "an error of 0.44 eV, against a bar of 0.40 and 0.38 for predicting no change", "work of separation": "an error in a change of 1.04 J/m², against a bar of 0.45 and 0.54 for predicting no change"}}, "known_limit": "Against measurements of liquid metals on crystals with a gap, this method's works of separation did worse than predicting no change. They are those of ideal, clean faces, and can be many times the measured ones, above all on diamond, SiC and nitrides.", "warnings": ["Nothing tests how far the two crystals would react in time, or whether this interface could be grown. Other faces, endings or oxygen contents can give very different values."], "caution": "Some of these results are doubtful; see the notes after them.", "substrate": {"formula": "PtS", "space_group": "P4_2/mmc", "lattice_lengths_A": [3.476, 3.476, 6.121], "face": "(101)", "cells_in_the_ending": 1, "outer_planes_before_relaxing": "S, Pt₂ at 0.8 Å, S at 1.5 Å", "on_the_relaxed_bare_face": "each element's outermost atom lies at a depth of 0.0 Å for S and 0.8 Å for Pt", "hse06_gap_eV": 1.57, "r2scan_rvv10_gap_without_spin_orbit_coupling_eV": 0.8, "spin_orbit_coupling_included": true, "bare_ionisation_energy_eV": 6.04, "bare_electron_affinity_eV": 4.47}, "film": {"formula": "TiTc", "space_group": "Pm-3m", "lattice_lengths_A": [3.088, 3.088, 3.088], "face": "(100)", "cells_in_the_ending": 1, "outer_planes_before_relaxing": "Tc, Ti at 1.5 Å", "on_the_relaxed_bare_face": "each element's outermost atom lies at a depth of 0.0 Å for Tc and 1.4 Å for Ti", "note": "The lattice lengths are the unstrained crystal's, and the bare levels the strained film's.", "bare_work_function_eV": 4.28}, "fit": "5 cells of TiTc(100) on 2 of PtS(101), with [02-1] along [010], in 48.9 Å² and 104 atoms; the film is strained by +1.9% and +0.7% in the plane and −0.8% along its normal", "values": {"electron_barrier_eV": 1.0, "hole_barrier_eV": 0.57, "work_of_separation_J_per_m2": 3.5, "shortest_distance_across_A": 2.23, "interface_dipole_eV": -1.19}, "standard_errors": {"work_of_separation_J_per_m2": 0.01, "electron_barrier_eV": 0.15, "hole_barrier_eV": 0.15, "interface_dipole_eV": 0.62, "shortest_distance_across_A": 0.07}, "definitions": {"electron_barrier_eV": "The substrate's conduction edge less the Fermi level.", "hole_barrier_eV": "The Fermi level less the substrate's valence edge.", "work_of_separation_J_per_m2": "The energy to part the interface into two relaxed slabs, with the film still strained.", "shortest_distance_across_A": "The shortest distance between an atom of the substrate and one of the film.", "interface_dipole_eV": "How far joining raises the film's levels against the substrate's, from where a common vacuum level puts them.", "standard_errors": "Rough allowances for tied endings, a field in a slab, charge in r²SCAN's bands or a semimetal's gap on the k-mesh. They aren't statistical, and leave out the method's own error."}, "search": ["the learned potential PET-MAD, with D3's dispersion, relaxed 32 placings of 2 pairs of endings, and has a work of separation of 3.67 J/m² for this one", "PtS ends, before relaxing and in one cell of its face, in S, Pt₂ at 0.8 Å, S at 1.5 Å", "TiTc ends, before relaxing and in one cell of its face, in Tc, Ti at 1.5 Å"], "other_endings": ["in the same DFT with TiTc ending in Ti, Tc at 1.5 Å, which ranks 0.16 J/m² behind: electron barrier 1.30 eV, hole barrier 0.27 eV, dipole −2.44 eV and work of separation 3.52 J/m², with a bare work function of 3.34 eV for TiTc and Ti–S nearest across (its joined cell's furthest atom, of Pt, moved 1.49 Å; less sure, for a rearranged joined cell and the start of a reaction or of mixing)", "another pair of endings ties with the first, in this ranking or in the potential's alone, so its values could have come first"], "bonding": "shortest distance across 2.23 Å (Tc–S, the film's atom first); contacts within 1.17 times their covalent radii and 0.7 Å of both atoms' shortest: Tc–S 12.3 per nm² at 2.23–2.94 Å, Ti–S 4.1 per nm² at 2.56–2.71 Å, Tc–Pt 24.5 per nm² at 2.63–2.99 Å, Ti–Pt 4.1 per nm² at 2.93–3.16 Å", "structure": {"cell_A": [[6.953, 0.0, 0.0], [0.0, 7.04, 0.0], [0.0, 0.0, 48.0]], "symbols": "S Pt Pt S S Pt Pt S S Pt Pt S S Pt Pt S S Pt Pt S S Pt Pt S S Pt Pt S S Pt Pt S S Pt Pt S S Pt Pt S S Pt Pt S S Pt Pt S S Pt Pt S S Pt Pt S S Pt Pt S S Pt Pt S Ti Tc Ti Tc Ti Tc Ti Tc Ti Tc Ti Tc Ti Tc Ti Tc Ti Tc Ti Tc Ti Tc Ti Tc Ti Tc Ti Tc Ti Tc Ti Tc Ti Tc Ti Tc Ti Tc Ti Tc", "substrate_atoms": 64, "positions_from_the_learned_potential_A": [[6.95, 3.45, 6.8], [1.74, 2.14, 7.59], [0.0, 5.55, 7.61], [0.0, 0.76, 8.25], [0.0, 5.12, 9.81], [1.74, 3.78, 10.52], [0.0, 0.27, 10.53], [0.0, 2.45, 11.29], [0.0, 6.83, 12.79], [1.74, 5.5, 13.55], [0.0, 1.98, 13.55], [0.0, 4.16, 14.3], [0.0, 1.5, 15.81], [1.74, 0.17, 16.57], [0.0, 3.69, 16.57], [0.0, 5.88, 17.33], [0.0, 3.22, 18.84], [1.74, 1.89, 19.59], [0.0, 5.41, 19.59], [0.0, 0.56, 20.35], [0.0, 4.94, 21.86], [1.74, 3.61, 22.62], [0.0, 0.09, 22.62], [0.0, 2.28, 23.37], [6.93, 6.59, 24.84], [1.72, 5.34, 25.73], [6.86, 1.74, 25.56], [6.9, 3.95, 26.25], [6.74, 1.08, 27.75], [1.49, 6.74, 28.46], [6.77, 3.28, 28.46], [6.88, 5.25, 29.64], [3.48, 3.45, 6.8], [5.21, 2.14, 7.59], [3.48, 5.55, 7.61], [3.48, 0.76, 8.25], [3.48, 5.12, 9.81], [5.22, 3.78, 10.52], [3.48, 0.27, 10.53], [3.48, 2.45, 11.29], [3.48, 6.83, 12.79], [5.21, 5.5, 13.55], [3.48, 1.98, 13.55], [3.48, 4.16, 14.3], [3.48, 1.5, 15.81], [5.21, 0.17, 16.57], [3.48, 3.69, 16.57], [3.48, 5.88, 17.33], [3.48, 3.22, 18.84], [5.21, 1.89, 19.59], [3.48, 5.41, 19.59], [3.48, 0.56, 20.35], [3.48, 4.94, 21.86], [5.21, 3.61, 22.62], [3.48, 0.09, 22.62], [3.48, 2.28, 23.37], [3.43, 6.68, 24.92], [5.17, 5.3, 25.58], [3.4, 1.85, 25.68], [3.48, 4.02, 26.55], [3.16, 1.25, 27.93], [4.98, 0.91, 29.29], [3.81, 3.44, 29.05], [2.77, 5.35, 29.83], [6.52, 4.9, 41.2], [5.82, 2.79, 39.94], [6.51, 4.9, 38.3], [5.82, 2.79, 36.82], [6.51, 4.91, 35.29], [5.76, 2.81, 33.78], [6.6, 4.93, 32.29], [5.86, 2.82, 30.88], [0.95, 2.08, 41.2], [0.26, 7.01, 39.94], [0.95, 2.09, 38.3], [0.25, 7.01, 36.82], [0.95, 2.08, 35.35], [0.24, 7.01, 33.76], [0.9, 2.06, 32.53], [0.24, 0.4, 30.77], [3.73, 3.49, 41.2], [3.04, 1.38, 39.94], [3.73, 3.49, 38.3], [3.03, 1.38, 36.82], [3.72, 3.5, 35.26], [3.05, 1.37, 33.72], [3.72, 3.5, 32.15], [2.6, 1.36, 30.53], [5.12, 0.67, 41.2], [4.43, 5.61, 39.94], [5.12, 0.68, 38.3], [4.43, 5.61, 36.82], [5.1, 0.67, 35.27], [4.43, 5.61, 33.66], [5.04, 0.71, 32.2], [4.85, 5.62, 30.58], [2.34, 6.31, 41.2], [1.65, 4.2, 39.94], [2.34, 6.31, 38.3], [1.64, 4.2, 36.82], [2.35, 6.3, 35.27], [1.67, 4.21, 33.72], [2.35, 6.28, 32.2], [1.46, 3.58, 30.61]], "relaxed_positions_A": [[6.95, 3.45, 6.8], [1.74, 2.14, 7.59], [0.0, 5.55, 7.61], [0.0, 0.76, 8.25], [0.0, 5.12, 9.81], [1.74, 3.78, 10.52], [0.0, 0.27, 10.53], [0.0, 2.45, 11.29], [0.0, 6.83, 12.79], [1.74, 5.5, 13.55], [0.0, 1.98, 13.55], [0.0, 4.16, 14.3], [0.0, 1.5, 15.81], [1.74, 0.17, 16.57], [0.0, 3.69, 16.57], [0.0, 5.88, 17.33], [0.0, 3.22, 18.84], [1.74, 1.89, 19.59], [0.0, 5.41, 19.59], [0.0, 0.56, 20.35], [0.0, 4.94, 21.86], [1.74, 3.61, 22.62], [0.0, 0.09, 22.62], [0.0, 2.28, 23.37], [6.94, 6.6, 24.85], [1.74, 5.3, 25.65], [6.91, 1.74, 25.59], [6.93, 3.94, 26.28], [6.9, 1.14, 27.8], [1.61, 6.78, 28.61], [6.97, 3.33, 28.55], [7.0, 5.26, 29.72], [3.48, 3.45, 6.8], [5.21, 2.14, 7.59], [3.48, 5.55, 7.61], [3.48, 0.76, 8.25], [3.48, 5.12, 9.81], [5.22, 3.78, 10.52], [3.48, 0.27, 10.53], [3.48, 2.45, 11.29], [3.48, 6.83, 12.79], [5.21, 5.5, 13.55], [3.48, 1.98, 13.55], [3.48, 4.16, 14.3], [3.48, 1.5, 15.81], [5.21, 0.17, 16.57], [3.48, 3.69, 16.57], [3.48, 5.88, 17.33], [3.48, 3.22, 18.84], [5.21, 1.89, 19.59], [3.48, 5.41, 19.59], [3.48, 0.56, 20.35], [3.48, 4.94, 21.86], [5.21, 3.61, 22.62], [3.48, 0.09, 22.62], [3.48, 2.28, 23.37], [3.46, 6.66, 24.9], [5.19, 5.27, 25.57], [3.45, 1.82, 25.69], [3.49, 4.01, 26.51], [3.28, 1.23, 27.92], [5.09, 0.84, 29.28], [4.04, 3.36, 29.4], [2.89, 5.33, 29.98], [6.66, 4.8, 41.36], [5.96, 2.69, 40.09], [6.65, 4.81, 38.45], [5.96, 2.69, 36.98], [6.65, 4.82, 35.44], [5.93, 2.73, 33.9], [6.73, 4.87, 32.39], [6.16, 2.58, 30.96], [1.09, 1.99, 41.36], [0.4, 6.92, 40.09], [1.09, 1.99, 38.45], [0.39, 6.92, 36.98], [1.1, 1.98, 35.52], [0.39, 6.9, 33.89], [1.13, 1.99, 32.7], [0.34, 0.42, 30.91], [3.88, 3.39, 41.36], [3.18, 1.29, 40.09], [3.87, 3.4, 38.45], [3.18, 1.29, 36.98], [3.88, 3.41, 35.42], [3.2, 1.28, 33.91], [3.93, 3.42, 32.33], [2.87, 1.29, 30.83], [5.27, 0.58, 41.36], [4.57, 5.51, 40.09], [5.26, 0.58, 38.45], [4.57, 5.51, 36.98], [5.25, 0.58, 35.44], [4.58, 5.51, 33.82], [5.16, 0.6, 32.43], [4.98, 5.66, 30.68], [2.48, 6.21, 41.36], [1.79, 4.1, 40.09], [2.48, 6.22, 38.45], [1.79, 4.1, 36.98], [2.49, 6.19, 35.43], [1.81, 4.13, 33.87], [2.5, 6.19, 32.35], [1.6, 3.48, 30.76]], "largest_force_eV_per_A": 0.058}, "notes_on_the_results": {"warnings": ["The crystals have begun to react or mix, and the values include that. These atoms have lost at least half of their shortest bonds to their own crystal, and are bonded to the other: 1 Pt of PtS (from S to Tc)."]}, "run_times": ["structure search with the learned potential PET-MAD and D3 (104 atoms): 332 s on 16 vCPUs (AMD EPYC).", "r²SCAN+rVV10 potentials and edges of a bulk crystal in our DFT code (4 atoms): 8 s on 16 vCPUs (Intel Xeon).", "HSE06 band edges of a bulk crystal in our DFT code (4 atoms): 8 s on 16 vCPUs (Intel Xeon).", "r²SCAN+rVV10 relaxation of a slab in our DFT code, 5 runs (40 to 104 atoms): 25 to 806 s each on 16 vCPUs (AMD EPYC, Intel Xeon).", "r²SCAN+rVV10 single point of a slab in our DFT code, 5 runs (40 to 104 atoms): 35 to 1,062 s each on 16 vCPUs (AMD EPYC, Intel Xeon)."]}